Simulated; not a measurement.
{"series": "Pairs of Nb on a site of Zr with a defect on a site of O in monoclinic ZrO2, at the charge -2", "what_changes": "the partner", "about": "These values are gathered from the members' own records, and the series may have further members that aren't given here. A pair of members is compared in the methods that have both. The methods disagree on it if two put it in opposite orders, each by more than any stated margin, and it's otherwise too close to tell if one is within that margin. Signs are counted likewise. A percentage is null where the mean size is within the margin. Agreement between methods doesn't show that they're right.", "quantities": [{"quantity": "the relaxation volume with the Fermi level tied to the valence band's edge, in Å³", "methods_and_checks": ["Plane-wave PAW DFT, from supercells' stresses, with each method on its own lattice. Against measurements, and as a share of their mean size, HSE06 missed the volumes of 12 dopants in Si, Ge, GaAs and diamond by 20% on average, the pressure shifts of 16 levels in Si, Ge, GaAs and InP by 19%, and the traceless dipoles of 6 defects in Si and diamond by 26%, with every clear sign right. Most of those levels' shifts are largely the band's own. No other host was checked, and so no oxide or nitride."], "members": [{"member": "C on a site of O", "HSE06": 4.1, "DD-r²SCAN": 7.7, "r²SCAN": 7.1}, {"member": "N on a site of O", "note": "In the search this pair lay above its separated parts at every Fermi level, so it isn't bound, and would last only while they can't move.", "HSE06": 3.4, "DD-r²SCAN": 6.7, "r²SCAN": 5.9}], "agreement": {"margin": 0.7, "all methods": {"on_each_member's_sign": {"agree": 2, "disagree": 0}, "on_each_pair's_order": {"agree": 0, "disagree": 0, "too_close_to_tell": 1}}, "DD-r²SCAN against HSE06": {"on_each_member's_sign": {"agree": 2, "disagree": 0}, "on_each_pair's_order": {"agree": 0, "disagree": 0, "too_close_to_tell": 1}, "mean_difference": 3.45, "mean_absolute_difference_as_percent_of_the_mean_size": 92.0, "mean_absolute_difference_in_changes_between_members_as_percent_of_their_mean_size": null}, "r²SCAN against HSE06": {"on_each_member's_sign": {"agree": 2, "disagree": 0}, "on_each_pair's_order": {"agree": 0, "disagree": 0, "too_close_to_tell": 1}, "mean_difference": 2.75, "mean_absolute_difference_as_percent_of_the_mean_size": 73.3, "mean_absolute_difference_in_changes_between_members_as_percent_of_their_mean_size": null}}}]}